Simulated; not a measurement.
{"formula": "K2GePoO6", "space_group": "R3", "property": "effective masses", "method": {"name": "r²SCAN without spin–orbit coupling or phonons, as the bare bands' conductivity masses, averaged over each edge's carriers at 300 K", "program": "The DFT code and BoltzTraP2 26.3.1"}, "notes": ["A carrier's mass is the harmonic mean over directions.", "The distance to the next band is the least at one k-point, among the states within 0.1 eV of the edge.", "Spin–orbit coupling on its heavy atoms can change the masses markedly.", "Values are capped at 50 mₑ. A heavier mass is only rough, and the interpolation's noise can make it far too light.", "Coordinates of k are in the reciprocal axes of the conventional cell.", "The remaining notes are on the crystal's structure and ground state.", "Nearly all the compounds of Po from which the hull is built are copies of like elements' compounds, so a missing competing phase is likelier than usual."], "caution": "Some of these results are doubtful; see the notes after them.", "values": {"electron_mass_mₑ": 0.65, "electron_masses_by_direction_mₑ": {"in the ab plane": 0.49, "along c": 1.6}, "electron_density_of_states_mass_mₑ": 0.69, "effective_density_of_conduction_states_at_300_K_per_cm3": 1.5e+19, "conduction_bottom_at": "Γ", "distance_to_the_next_conduction_band_eV": 4.07, "hole_mass_mₑ": 11, "hole_masses_by_direction_mₑ": {"in the ab plane": 7.5, "along c": "over 50"}, "hole_density_of_states_mass_mₑ": 27, "effective_density_of_valence_states_at_300_K_per_cm3": 3.5e+21, "valence_top_at": "near k = (0.12, 0.18, 0.8)", "distance_to_the_next_valence_band_eV": 0.01}, "structure": {"cell": {"a": 5.344, "c": 18.341}, "sites": [["K", "3a", 0, 0, 0], ["K", "3a", 0, 0, 0.2837], ["Ge", "3a", 0, 0, 0.4783], ["Po", "3a", 0, 0, 0.806], ["O", "9b", 0.0139, 0.4074, 0.2041], ["O", "9b", 0.0238, 0.6171, 0.0803]], "relaxed_in": "r²SCAN", "starting_structure": "a guess, made by putting other elements into another crystal's structure, with its cell estimated from like compounds, by learned potentials and a fit to DFT's volumes"}, "ground_state": {"method": "r²SCAN", "program": "dft", "energy_above_hull_meV_per_atom": 42, "magnetic_order": "none"}, "notes_on_the_results": {"notes": ["Holes, whose edge lies at a point near k = (0.12, 0.18, 0.8): 7.51 mₑ in the ab plane and 53 along c, with a harmonic mean of 10.5. Their density-of-states mass, with all bands and valleys, is 27.1 mₑ. At the edge's own wavevector, the next band lies 0.10 eV lower. Among the states within 0.1 eV of the edge, that vertical distance falls to about 0.01 eV.", "HSE06 puts the valence top near k = (0.11, 0.11, 1.33), so the holes' masses may differ from these.", "The remaining notes are on the crystal's structure and ground state.", "Spin–orbit coupling narrows the gap in r²SCAN little, if at all. In our tests on such compounds of Pb, Bi or Po, that gap was typically 20 to 30% narrower than HSE06's, which may itself be too wide."], "on_the_method": {"known_error": "We have no test on bands as narrow as its holes', whose masses depend strongly on the functional, and whose real carriers often hop as small polarons, while in our tests the electrons' masses of 12 semiconductors were 8% off HSE06's."}}, "run_times": {"this_property": ["r²SCAN single point with band energies, 2 runs (10 atoms, 81 k-points): 16 s (bands at 1 k-point) and 27 s (bands at 74 k-points) on 4 vCPUs (Intel Xeon).", "r²SCAN single point with band energies, 4 runs (10 atoms, 81 k-points): from 8 s (bands at 140 k-points) to 27 s (bands at 320 k-points) on 16 vCPUs (Intel Xeon), summing to 86 s.", "BoltzTraP2, band interpolation and Boltzmann transport (10 atoms, 6 bands, 483 irreducible k-points): 11 s on 4 vCPUs (AMD EPYC).", "Together these used 27 vCPU-minutes."]}}